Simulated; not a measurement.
{"series": "Clusters of 6 Nb atoms", "what_changes": "the substrate", "about": "These values are gathered from the members' own records, and the series may have further members that aren't given here. A pair of members is compared in the methods that have both. The methods disagree on it if two put it in opposite orders, each by more than any stated margin, and it's otherwise too close to tell if one is within that margin. Signs are counted likewise. A percentage is null where the mean size is within the margin. Agreement between methods doesn't show that they're right.", "quantities": [{"quantity": "heaped less flat, for the whole cluster (positive if flat is lower), in eV", "methods_and_checks": ["Slab DFT in our DFT code, on the lowest flat and heaped clusters that a search with learned potentials and DFT found. Each semilocal method relaxed those, and any hybrid's or VASP's values are single points. A positive binding is a gain. One that breaks or much stretches a bond of the slab counts as reacted, and is used only where no other was found, or where most clusters react. A cluster is heaped if an atom sits on top of others, or stands over 1.2 Å above one and clearly further from the slab, so an upright one counts. Any other is called flat, and can be tilted, puckered or even three-dimensional. Either may be a saddle. This method missed our own marks against measurements. In r²SCAN+rVV10, dimers' binding on metals had a median error of 47% (0.09 eV; always guessing the measured median gives 34%), too strong in 6 of 14, with the right sign in 10 of 11 changes over 0.1 eV. Lone atoms' binding, nearly all on metals, had a median error of 26% (0.53 eV; always guessing the measured median gives 15%), too strong in 21 of 26, with the right sign in 48 of 62 changes over 0.1 eV. Whether the flat cluster of six is the lower gave the observed wetting in 50 of 59 pairs, and wrongly said 'wets' in 9 and 'does not wet' in 0, while guessing that metals alone are wetted gets 50. No nitride, silica or passivated face was among these. The search can miss a form's lowest cluster, and the slab, its mesh or a sheet's cell can be too small. A search of twice the effort from another seed, on 25 random pairs whose surface mostly stays intact, ended over 0.1 eV lower for 8 of 129 structures and as much higher for 1 (by at most 1.2 eV, or 11% of that one's binding against free atoms). It found 6 forms that the first hadn't, and missed 3. With a denser mesh (and a metal one layer thicker) or a wider sheet, the binding per atom of 12 clusters of four against free atoms moved by at most 0.09 eV (2%). Heaped less flat moved by at most 0.11 eV (10% of its mean size), but for one case whose new search missed the lowest heap, by 2.0 eV."], "members": [{"member": "Ag(111)", "note": "Its own record lists doubts.", "RPBE": 0.04, "PBEsol": 0.41}, {"member": "Al(111)", "note": "A reacted structure lies 3.9 eV lower in r²SCAN+rVV10. Its own record lists doubts.", "r²SCAN+rVV10": 0.26, "RPBE": 0.11, "PBEsol": 0.24}, {"member": "Cu(100)", "note": "Its own record lists doubts.", "r²SCAN+rVV10": 1.14, "RPBE": 0.83, "PBEsol": 1.18}, {"member": "Cu(111)", "note": "Its own record lists doubts.", "r²SCAN+rVV10": 0.45, "RPBE": 0.31, "PBEsol": 0.49}, {"member": "Ir(111)", "note": "Its own record lists doubts.", "r²SCAN+rVV10": 1.42, "RPBE": 0.99, "PBEsol": 1.09}, {"member": "Mo(110)", "note": "Its own record lists doubts.", "r²SCAN+rVV10": 1.63, "RPBE": 1.47, "PBEsol": 1.62}, {"member": "Pt(111)", "note": "Its own record lists doubts.", "r²SCAN+rVV10": 0.62, "RPBE": 0.44, "PBEsol": 0.54}, {"member": "Rh(111)", "note": "Its own record lists doubts.", "PBEsol": 1.03, "r²SCAN+rVV10": 1.19, "RPBE": 0.88}, {"member": "Ru(0001)", "note": "Its own record lists doubts.", "r²SCAN+rVV10": 1.66, "RPBE": 1.31, "PBEsol": 1.45}, {"member": "Ru(0001), with a full layer of H in fcc hollows", "note": "A reacted structure lies 6.7 eV lower in r²SCAN+rVV10. Its own record lists doubts.", "r²SCAN+rVV10": 0.62}, {"member": "Ta(110)", "note": "Its own record lists doubts.", "r²SCAN+rVV10": 0.71, "RPBE": 0.56, "PBEsol": 0.63}, {"member": "Ti(0001)", "note": "Its own record lists doubts.", "PBEsol": -0.13, "r²SCAN+rVV10": -0.31, "RPBE": -0.23}, {"member": "TiN(111), with a full layer of NH in the places of the next N", "note": "Its flat form's atoms differ in height by 1.2 Å, so that form isn't a level layer. A reacted structure lies 13.1 eV lower in r²SCAN+rVV10. Its own record lists doubts.", "r²SCAN+rVV10": -3.47}, {"member": "TiN(111), with a full layer of O in the places of the next N", "note": "Its own record lists doubts.", "r²SCAN+rVV10": -1.38, "RPBE": -1.73, "PBEsol": -2.09}, {"member": "W(110)", "note": "Its own record lists doubts.", "r²SCAN+rVV10": 1.72, "RPBE": 1.53, "PBEsol": 1.68}, {"member": "a free monolayer of MoS₂, with one top S in 16 missing", "note": "Its flat form's atoms differ in height by 1.7 Å, so that form isn't a level layer. A reacted structure lies 2.2 eV lower in r²SCAN+rVV10. Its own record lists doubts.", "r²SCAN+rVV10": -1.44, "PBEsol": -1.21, "rev-vdW-DF2": -1.41, "HSE06+D3(BJ)": -1.09}, {"member": "bare CoSi₂(111), ending in a Si–Co–Si trilayer", "note": "Its flat form's atoms differ in height by 1.0 Å, so that form isn't a level layer. Its own record lists doubts.", "r²SCAN+rVV10": -0.01, "RPBE": -0.23}, {"member": "bare GaAs(110)", "note": "Its flat form's atoms differ in height by 2.2 Å, so that form isn't a level layer. Its heaped form reaches 1.1 Å deeper than the flat one, into the surface or a hollow of it, and so isn't a mound on top. A reacted structure lies 3.0 eV lower in r²SCAN+rVV10. In PBEsol and rev-vdW-DF2 its lone adatom is another, from a wider search. Its own record lists doubts.", "r²SCAN+rVV10": -1.44, "PBEsol": -1.8, "HSE06+D3(BJ)": -1.79}, {"member": "bare GaN(10-10)", "note": "Its flat form's atoms differ in height by 1.2 Å, so that form isn't a level layer. A reacted structure lies 3.5 eV lower in r²SCAN+rVV10. Its own record lists doubts.", "r²SCAN+rVV10": 0.61, "PBEsol": 0.61, "rev-vdW-DF2": 0.61, "HSE06+D3(BJ)": 0.52}, {"member": "bare Ge(100), with buckled dimers (p(2×2))", "note": "Its flat form's atoms differ in height by 2.8 Å, so that form isn't a level layer. A reacted structure lies 1.6 eV lower in r²SCAN+rVV10. Its own record lists doubts.", "r²SCAN+rVV10": -0.91, "rev-vdW-DF2": -1.08, "HSE06+D3(BJ)": -0.87}, {"member": "bare MgO(100)", "note": "Its own record lists doubts.", "r²SCAN+rVV10": -1.08, "PBEsol": -1.28, "rev-vdW-DF2": -1.27, "HSE06+D3(BJ)": -0.88}, {"member": "bare RuAl(110)", "note": "Its own record lists doubts.", "PBEsol": 0.9, "r²SCAN+rVV10": 0.98, "RPBE": 0.73}, {"member": "bare Si(100), with buckled dimers (p(2×2))", "note": "Its flat form's atoms differ in height by 2.0 Å, so that form isn't a level layer. A reacted structure lies 1.1 eV lower in r²SCAN+rVV10. In rev-vdW-DF2 its lone adatom is another, from a wider search. Its own record lists doubts.", "PBEsol": 0.26, "rev-vdW-DF2": 0.24, "HSE06+D3(BJ)": 0.25}, {"member": "bare TaC(100)", "note": "Its own record lists doubts.", "r²SCAN+rVV10": 1.13, "RPBE": 0.97, "PBEsol": 1.19}, {"member": "bare TiC(100)", "note": "Its own record lists doubts.", "r²SCAN+rVV10": 1.15, "RPBE": 0.99, "PBEsol": 1.06}, {"member": "bare TiN(100)", "note": "Its own record lists doubts.", "r²SCAN+rVV10": 1.6, "RPBE": 1.37, "PBEsol": 1.69}, {"member": "bare TiN(111), ending in Ti", "note": "Its own record lists doubts.", "PBEsol": 0.23, "r²SCAN+rVV10": 0.26, "RPBE": 0.14}, {"member": "bare ZrN(100)", "note": "Its own record lists doubts.", "r²SCAN+rVV10": 1.05, "RPBE": 0.93, "PBEsol": 1.13}, {"member": "bare cubic TaN(100), distorted", "note": "A reacted structure lies 0.5 eV lower in PBEsol. Its own record lists doubts.", "PBEsol": 1.41, "r²SCAN+rVV10": 1.47, "RPBE": 1.16}, {"member": "bare monoclinic HfO₂(-111)", "note": "Its flat form's atoms differ in height by 1.2 Å, so that form isn't a level layer. Its own record lists doubts.", "r²SCAN+rVV10": -0.96, "PBEsol": -0.99, "rev-vdW-DF2": -0.98, "HSE06+D3(BJ)": -0.95}, {"member": "bare rutile TiO₂(110)", "note": "A reacted structure lies 0.8 eV lower in r²SCAN+rVV10. Its own record lists doubts.", "r²SCAN+rVV10": -0.22, "HSE06+D3(BJ)": -0.24}, {"member": "bare tetragonal W₂N(001), of the β-Mo₂N type", "note": "A reacted structure lies 0.7 eV lower in PBEsol. In r²SCAN+rVV10 its lone adatom is another, from a wider search. Its own record lists doubts.", "PBEsol": 0.52, "r²SCAN+rVV10": 0.58, "RPBE": 0.44}, {"member": "bare wurtzite ZnO(10-10)", "note": "Its flat form's atoms differ in height by 0.8 Å, so that form isn't a level layer. A reacted structure lies 2.8 eV lower in r²SCAN+rVV10. Its own record lists doubts.", "r²SCAN+rVV10": 0.02, "PBEsol": -0.67, "rev-vdW-DF2": -0.4, "HSE06+D3(BJ)": 0.32}, {"member": "bare α-Al₂O₃(0001)", "note": "Its flat form's atoms differ in height by 1.8 Å, so that form isn't a level layer. Its own record lists doubts.", "r²SCAN+rVV10": -0.22, "PBEsol": -0.17, "rev-vdW-DF2": -0.2, "HSE06+D3(BJ)": -0.08}, {"member": "bare β-Mo₂N(001)", "note": "A reacted structure lies 0.4 eV lower in PBEsol. Its own record lists doubts.", "PBEsol": 0.41, "r²SCAN+rVV10": 0.35, "RPBE": 0.32}, {"member": "bare β-Si₃N₄(0001)", "note": "Its flat form's atoms differ in height by 0.9 Å, so that form isn't a level layer. Its heaped form reaches 1.4 Å deeper than the flat one, into the surface or a hollow of it, and so isn't a mound on top. Its own record lists doubts.", "r²SCAN+rVV10": -0.04, "rev-vdW-DF2": -0.34}, {"member": "bare θ-TaN(0001), ending in Ta", "note": "Its own record lists doubts.", "PBEsol": 0.35, "r²SCAN+rVV10": 0.37, "RPBE": 0.2}, {"member": "graphene", "note": "Its own record lists doubts.", "r²SCAN+rVV10": -2.4, "PBEsol": -2.37, "rev-vdW-DF2": -2.33}, {"member": "hydroxylated monoclinic HfO₂(-111), with 2.3 terminal OH and 2.3 bridging OH per nm²", "note": "Its flat form's atoms differ in height by 1.2 Å, so that form isn't a level layer. A reacted structure lies 1.8 eV lower in r²SCAN+rVV10. Its own record lists doubts.", "r²SCAN+rVV10": -1.19, "rev-vdW-DF2": -1.34, "HSE06+D3(BJ)": -1.15}, {"member": "hydroxylated α-Al₂O₃(0001), with 15.3 bridging OH per nm²", "note": "Its flat form's atoms differ in height by 1.1 Å, so that form isn't a level layer. A reacted structure lies 1.6 eV lower in r²SCAN+rVV10. Its own record lists doubts.", "r²SCAN+rVV10": -2.2, "PBEsol": -2.29, "rev-vdW-DF2": -2.2, "HSE06+D3(BJ)": -2.26}, {"member": "monolayer 1T-HfS₂", "note": "A reacted structure lies 1.7 eV lower in r²SCAN+rVV10. Its own record lists doubts.", "r²SCAN+rVV10": -1.13, "PBEsol": -0.67, "rev-vdW-DF2": -0.91, "HSE06+D3(BJ)": -0.78}, {"member": "monolayer MoSe₂", "note": "Its own record lists doubts.", "r²SCAN+rVV10": -2.57, "PBEsol": -2.62, "rev-vdW-DF2": -2.36, "HSE06+D3(BJ)": -2.41}, {"member": "monolayer MoS₂", "note": "Its own record lists doubts.", "PBEsol": -2.09, "HSE06+D3(BJ)": -2.07}, {"member": "monolayer MoTe₂", "note": "Its flat form's atoms differ in height by 0.9 Å, so that form isn't a level layer. Its own record lists doubts.", "r²SCAN+rVV10": -2.14, "PBEsol": -2.31, "rev-vdW-DF2": -2.16, "HSE06+D3(BJ)": -1.68}, {"member": "monolayer WSe₂", "note": "Its own record lists doubts.", "r²SCAN+rVV10": -2.35, "PBEsol": -2.4, "rev-vdW-DF2": -2.07, "HSE06+D3(BJ)": -2.29}, {"member": "monolayer WS₂", "note": "Its own record lists doubts.", "r²SCAN+rVV10": -2.77, "PBEsol": -2.88, "rev-vdW-DF2": -2.57, "HSE06+D3(BJ)": -2.6}, {"member": "monolayer h-BN", "note": "Its own record lists doubts.", "r²SCAN+rVV10": -1.32, "PBEsol": -1.21, "rev-vdW-DF2": -1.3, "HSE06+D3(BJ)": -1.22}, {"member": "α-cristobalite SiO₂(101) with 2.4 OSiMe₃ and 2.4 OH per nm²", "note": "Its flat form's atoms differ in height by 1.3 Å, so that form isn't a level layer. A reacted structure lies 4.3 eV lower in r²SCAN+rVV10. Its own record lists doubts.", "r²SCAN+rVV10": -3.25, "HSE06+D3(BJ)": -3.37}, {"member": "α-cristobalite SiO₂(101) with 4.9 F per nm²", "note": "A reacted structure lies 1.2 eV lower in r²SCAN+rVV10. Its own record lists doubts.", "r²SCAN+rVV10": -3.12, "PBEsol": -3.27, "rev-vdW-DF2": -3.24, "HSE06+D3(BJ)": -3.19}, {"member": "α-cristobalite SiO₂(101) with 4.9 single silanols per nm²", "note": "Its flat form's atoms differ in height by 1.1 Å, so that form isn't a level layer. A reacted structure lies 4.8 eV lower in r²SCAN+rVV10. Its own record lists doubts.", "r²SCAN+rVV10": -2.74, "PBEsol": -2.62, "rev-vdW-DF2": -2.59, "HSE06+D3(BJ)": -2.8}, {"member": "β-Si₃N₄(10-10) with 4.5 NH₂ and 4.5 NH per nm²", "note": "Its flat form's atoms differ in height by 1.5 Å, so that form isn't a level layer. A reacted structure lies 1.3 eV lower in r²SCAN+rVV10. Its own record lists doubts.", "r²SCAN+rVV10": -2.01, "PBEsol": -1.91, "rev-vdW-DF2": -1.94, "HSE06+D3(BJ)": -1.97}, {"member": "θ-TaN(0001), with a full layer of NH in the places of the next N", "note": "A reacted structure lies 11.4 eV lower in PBEsol. Its own record lists doubts.", "PBEsol": -8.25}]}, {"quantity": "binding per atom, against lone adatoms, in eV"}, {"quantity": "energy per atom over the bulk metal, in eV"}]}